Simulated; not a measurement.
{"property": "nucleation of a metal on a surface: a small cluster, flat against heaped", "metal": "Al", "atoms": 4, "substrate": "bare ZrN(100)", "series": ["Al clusters on bare ZrN(100), by the number of atoms", "Clusters of 4 atoms on bare ZrN(100), by the metal", "Clusters of 4 Al atoms, by the substrate"], "slab": "The slab was cut from the bulk crystal, with 4 atomic layers. The lowest 2 are held at the bulk's places. Its cell has 104 atoms. ", "method": "Plane-wave PAW DFT, with a dipole correction, a 3×3 k-mesh and 0.15 eV of Gaussian smearing, from which the energies are extrapolated to none. r²SCAN+rVV10 (cutoff 510 eV) chose the structures. RPBE (510 eV) and PBEsol (510 eV) relaxed those again wherever they give a value, with no wider search. All are on r²SCAN+rVV10's lattice. In the DFT code each final energy had a search for lower electronic states with collinear spins, which doesn't try every magnetic order. There is no spin–orbit, zero-point or thermal term, and no vibrations were calculated. The free atom is in each method's lowest state, which needn't be the real atom's.", "search": "The learned potentials PET-MAD-S v1.6.0 and PET-OMat-S v1.0.0 (with D3) and a third one relaxed 450 random, grown and altered starts, and any that split or came within 4.3 Å of its periodic image was dropped. r²SCAN+rVV10 at 450 eV on a 2×2 k-mesh shifted off Γ began to relax 18 of their low structures, and went on with 2, of which 2 had the full settings. A potential also chose some of the relaxations' steps, but every structure here ends on DFT's own forces (at most 0.06 eV/Å, or 0.08 in the other relaxed methods).", "definitions": "A cluster is heaped if an atom sits on top of others, or stands over 1.2 Å above one and clearly further from the slab, so an upright one counts. Any other is called flat, and can be tilted, puckered or even three-dimensional. Either may be a saddle. One under which a bond of the slab has parted counts apart, as reacted. Reactions, alloying and defects weren't searched for. But for their difference, the energies are of the lower of flat and heaped, and a positive binding is a gain.", "known_errors": "This method missed our own marks against measurements. In r²SCAN+rVV10, dimers' binding on metals had a median error of 47% (0.09 eV; always guessing the measured median gives 34%), too strong in 6 of 14, with the right sign in 10 of 11 changes over 0.1 eV. Lone atoms' binding, nearly all on metals, had a median error of 26% (0.53 eV; always guessing the measured median gives 15%), too strong in 21 of 26, with the right sign in 48 of 62 changes over 0.1 eV. Whether the flat cluster of six is the lower gave the observed wetting in 50 of 59 pairs, and wrongly said 'wets' in 9 and 'does not wet' in 0, while guessing that metals alone are wetted gets 50. No nitride, silica or passivated face was among these. A search of twice the effort from another seed, on 25 random pairs of this sort, ended over 0.1 eV lower for 8 of 129 structures and as much higher for 1 (by at most 1.2 eV, or 11% of that one's binding against free atoms). It found 6 forms that the first hadn't, and missed 3. With a denser mesh (and a metal one layer thicker) or a wider sheet, the binding per atom of 12 clusters of four against free atoms moved by at most 0.09 eV (2%). Heaped less flat moved by at most 0.11 eV (10% of its mean size), but for one case whose new search missed the lowest heap, by 2.0 eV.", "energies_eV": {"heaped less flat, for the whole cluster (positive if flat is lower)": {"r²SCAN+rVV10": 1.05, "RPBE": 0.76, "PBEsol": 1.04}, "binding per atom, against lone adatoms": {"r²SCAN+rVV10": 0.23, "RPBE": 0.32, "PBEsol": 0.38}, "binding of the last atom, against a lone adatom": {"r²SCAN+rVV10": 0.4, "RPBE": 0.56, "PBEsol": 0.7}, "energy per atom over the bulk metal": {"r²SCAN+rVV10": -0.06, "RPBE": 0.15, "PBEsol": 0.06}, "binding per atom, against free atoms": {"r²SCAN+rVV10": 3.8, "RPBE": 3.01, "PBEsol": 3.75}, "binding against two clusters, of 2 and 2 atoms": {"r²SCAN+rVV10": 0.12, "RPBE": 0.28, "PBEsol": 0.43}}, "agreement_on_the_sign": {"heaped less flat, for the whole cluster (positive if flat is lower)": "all 3 methods agree", "binding per atom, against lone adatoms": "all 3 methods agree"}, "structures_in_r²SCAN+rVV10": {"surface_cell_ang": [[11.67, 0.0], [0.0, 11.67]], "flat": {"shape": "planar", "raised_atoms": 0, "distances_between_neighbours_ang": [3.05, 3.05, 3.05, 3.05], "each_atom's_nearest_in_the_slab_ang": ["N 2.00", "N 2.00", "N 2.00", "N 2.00"], "heights_over_the_clean_slab's_highest_atom_but_H_ang": [1.84, 1.84, 1.84, 1.84], "largest_move_of_a_slab_atom_but_H_ang": 0.15, "bader_charge_e": 0.65, "atoms'_Hirshfeld_moments_muB": [0.0, 0.0, 0.0, 0.0], "moment_of_the_cell_muB": 0.0, "work_function_eV": 3.66, "binding_within_the_cluster_lifted_off_and_frozen_eV": 5.4, "binding_of_that_frozen_cluster_to_the_slab_eV": 9.79, "distance_to_its_periodic_image_ang": 7.5, "atoms_from_its_middle_ang": ["Al -0.43 2.11 0.00", "Al -2.11 -0.43 0.00", "Al 0.43 -2.11 0.00", "Al 2.11 0.43 0.00"], "nearest_slab_atoms_ang": ["N -2.22 -0.45 -1.99", "N 2.22 0.45 -1.99", "N -0.45 2.22 -1.99", "N 0.45 -2.22 -1.99", "Zr 0.00 0.00 -1.97", "Zr -2.77 1.84 -1.88", "Zr 1.84 2.77 -1.88", "Zr -1.84 -2.77 -1.88", "Zr 2.77 -1.84 -1.88", "Zr 0.90 -4.50 -1.87", "Zr -0.90 4.50 -1.87", "Zr -4.50 -0.90 -1.87", "Zr 4.50 0.90 -1.87"]}, "heaped": {"shape": "three-dimensional", "raised_atoms": 1, "distances_between_neighbours_ang": [2.63, 2.63, 2.77, 3.07, 3.07], "each_atom's_nearest_in_the_slab_ang": ["N 2.01", "N 2.00", "N 2.01", "Zr 3.16"], "heights_over_the_clean_slab's_highest_atom_but_H_ang": [1.86, 1.86, 1.87, 3.13], "largest_move_of_a_slab_atom_but_H_ang": 0.15, "bader_charge_e": 0.25, "atoms'_Hirshfeld_moments_muB": [0.0, 0.0, 0.0, 0.0], "moment_of_the_cell_muB": 0.0, "work_function_eV": 3.94, "binding_within_the_cluster_lifted_off_and_frozen_eV": 5.99, "binding_of_that_frozen_cluster_to_the_slab_eV": 8.15, "distance_to_its_periodic_image_ang": 7.3, "atoms_from_its_middle_ang": ["Al -0.86 2.15 -0.32", "Al 1.61 0.33 -0.32", "Al 0.04 -2.32 -0.31", "Al -0.80 -0.16 0.95"], "nearest_slab_atoms_ang": ["N 1.68 0.34 -2.32", "N -0.96 2.11 -2.32", "N -0.06 -2.32 -2.32", "Zr -0.59 -0.12 -2.21", "Zr 2.25 -1.95 -2.22", "Zr 1.33 2.67 -2.22", "Zr -1.41 4.41 -2.21", "Zr 0.41 -4.61 -2.22", "Zr 4.01 0.80 -2.22", "Zr -2.35 -2.82 -2.25", "Zr -3.26 1.69 -2.25"]}}, "lone_adatom": {"binding_against_the_free_atom_eV": {"r²SCAN+rVV10": 3.57, "RPBE": 2.69, "PBEsol": 3.37}, "in_r²SCAN+rVV10": {"each_atom's_nearest_in_the_slab_ang": ["N 1.96"], "heights_over_the_clean_slab's_highest_atom_but_H_ang": [1.81], "largest_move_of_a_slab_atom_but_H_ang": 0.16, "bader_charge_e": 0.0, "atoms'_Hirshfeld_moments_muB": [0.0], "moment_of_the_cell_muB": 0.0, "work_function_eV": 3.0}}, "free_atom's_unpaired_electrons": {"r²SCAN+rVV10": 1.0, "RPBE": 1.0, "PBEsol": 1.0}, "bulk_metal_cohesive_energy_eV": {"r²SCAN+rVV10": 3.74, "RPBE": 3.16, "PBEsol": 3.81}, "clean_slab_in_r²SCAN+rVV10": {"work_function_eV": 2.29}, "other_runs": "Those of the lone adatom, the clean slab and the other references are in this pair's record of two atoms, and each smaller cluster's in its own.", "run_times": ["relaxations with a learned potential, and not DFT, 5 runs (108 atoms): 1 to 6 s each on one shared H100.", "search for a cluster's structures on the learned potential PET-MAD-S v1.6.0 (108 atoms): 844 s on 8 vCPUs (AMD EPYC).", "search for a cluster's structures on the learned potential PET-OMat-S v1.0.0 (108 atoms): 397 s on 8 vCPUs (AMD EPYC).", "r²SCAN+rVV10 points of a first look at a cluster, in the DFT code, 5 runs (108 atoms): 116 to 399 s each on 8 vCPUs (Intel Xeon).", "r²SCAN+rVV10 points of a first look at a cluster (first steps chosen on PET-OMat-S v1.0.0, corrected to them), in the DFT code, 8 runs (108 atoms): 110 to 563 s each on 8 vCPUs (AMD EPYC, AMD EPYC 9755, Intel Xeon).", "r²SCAN+rVV10 points of a first look at a cluster (first steps chosen on PET-MAD-S v1.6.0, corrected to them), in the DFT code, 5 runs (108 atoms): 118 to 258 s each on 8 vCPUs (AMD EPYC, Intel Xeon).", "r²SCAN+rVV10 points that relax a cluster, with the search for lower states (first steps chosen on PET-OMat-S v1.0.0, corrected to them), in the DFT code (108 atoms): 2,053 s on 32 vCPUs (AMD EPYC 9755).", "r²SCAN+rVV10 points that relax a cluster, with the search for lower states, in the DFT code (108 atoms): 1,124 s on 32 vCPUs (Intel Xeon).", "RPBE points that relax a cluster, with the search for lower states (first steps chosen on PET-OMat-S v1.0.0, corrected to them), in the DFT code (108 atoms): 506 s on 32 vCPUs (AMD EPYC 9755).", "PBEsol points that relax a cluster, with the search for lower states (first steps chosen on PET-OMat-S v1.0.0, corrected to them), in the DFT code (108 atoms): 780 s on 32 vCPUs (Intel Xeon).", "r²SCAN+rVV10 single points of a cluster lifted off its slab, with the search for lower states, in the DFT code, 2 runs (4 atoms): 129 to 355 s each on 8 vCPUs (Intel Xeon).", "RPBE points that relax a cluster, with the search for lower states, in the DFT code (108 atoms): 517 s on 32 vCPUs (AMD EPYC 9755).", "PBEsol points that relax a cluster, with the search for lower states, in the DFT code (108 atoms): 488 s on 32 vCPUs (AMD EPYC 9755)."]}